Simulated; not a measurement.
{"subject": "Diffusion of N along the Σ9 (114)[1-10] symmetric tilt boundary of W (bcc)", "series": ["Solutes and the host's own atoms diffusing along the Σ9 (114)[1-10] symmetric tilt boundary of W (bcc), in which the moving element changes", "Diffusion of N along grain boundaries of W (bcc), in which the boundary changes", "Diffusion of N along the Σ9 (114)[1-10] symmetric tilt boundary of metals, in which the host changes"], "method": "Plane-wave PAW r²SCAN, at a cutoff of 510 eV, with no spin–orbit coupling, zero-point energy, tunnelling or entropy. The periodic cell has 136 sites and one defect, 9.0 Å from its images. Its size is fixed, as are the atoms at its second boundary, 13.0 Å away. The perfect crystal's cell has 128 sites, and meshes that are about as dense. A learned potential proposed the defect's forms and the hops between them, some of several atoms at once, within about 4.5 Å of the boundary. An optimiser of ours then relaxed on r²SCAN's forces the forms that might be lowest, and the forms and saddles of the lowest routes, aiming at 0.03 eV/Å, on 4 k-points and with a Gaussian smearing of 0.25 eV. Those runs had no spin. Hops in which atoms pass from site to site in a ring round the cell were left out. Each relaxed hop was traced from end to end, in steps that move no atom by more than about 1 Å, so a short one may have no points but its ends and its top. No frequencies were calculated. Each energy is a single point on 24 k-points, with a search for lower electronic states, extrapolated from a smearing of 0.15 eV. There the program solves a few k-points and interpolates to the rest, and the search's trials take a coarser mesh. The other methods are such single points on r²SCAN's deciding structures, on 24 k-points, scaled to their own volume of W: PBEsol (480 eV, lengths × 0.9952) and RPBE (480 eV, lengths × 1.0091). Lengths, charges and moments are r²SCAN's. A route is a chain of hops that carries N on without end, at least partly along the named direction, and its migration barrier is its highest point over that defect's lowest form. Each activation energy counts from the lowest state in its own cell, so where the boundary binds the mover it can have a higher one than the crystal and still carry more. An activation energy adds the cost of forming that defect from the lowest state of N in the same cell, with the host's atoms taken from or given to the perfect crystal. N was made to travel only as an interstitial.", "known_errors": "In random cases without a gap, a second search, twice as hard and on another potential, changed the easiest direction's value by 0.03 eV on average (2% of the mean value), and by over 0.1 eV in 4 of 32, and the other direction's by 0.02 eV on average (1% of the mean value), and by over 0.1 eV in 3 of 32. In tests, mostly of metals' grain boundaries, a new search in a cell of about twice the area changed the easiest direction's value by 0.15 eV on average (8% of the mean value), and by over 0.1 eV in 7 of 12, and the other direction's by 0.13 eV on average (6% of the mean value), and by over 0.1 eV in 3 of 11. One ordered boundary or interface at 0 K isn't a real one, which is more disordered and has many routes.", "lab_check": "This sort missed its lab check, of activation energies in metals. Differences between guests in one metal were off by 0.41 eV, or 148% of their measured size. Differences between metals' self-diffusion were off by 0.50 eV, or 54% of their measured size. Most guests' measurements are of the triple product, which includes segregation, and were compared with the route's top over the guest in the perfect crystal. The median of three of our higher-energy boundaries stood for a polycrystal. Each was taken in its easiest direction, though a real polycrystal needs the harder ones too.", "clean_boundary": {"method": "r²SCAN", "crystal": "bcc", "sigma": 9, "disorientation_deg": 38.94, "energy_J_m2": 2.654, "excess_volume_A": 0.35, "work_of_separation_J_m2": 5.47, "roomiest_hole_radius_A": 2.22, "roomiest_hole_radius_in_the_bulk_A": 1.77, "repeat_in_coincidence_cells": 1, "found_by": "A search of 4,197 trials on interatomic potentials, ranked by the learned PET-MAD, varied the grains' slide, the boundary's number of atoms and its repeat, at the crystal's composition. r²SCAN relaxed the lowest candidates, and this is the lowest of those that ended soundly, or the simplest that ties with it."}, "in_the_perfect_crystal": [{"defect": "N on a site", "searched": {"PET-MAD": {"starts": 5, "forms": 1}, "r²SCAN": {"forms": 1}}, "forms": [{"form": "A", "N": {"neighbours_A": {"W": [2.04, 2.14, 2.14, 2.14, 2.15]}, "next_atom_beyond_those_A": 3.46, "Voronoi_volume_A3": 13.1, "from_the_nearest_W_site_A": 1.36, "Bader_charge_e": -1.5}, "over_the_lowest_form_eV": {"r²SCAN": 0.0}}], "lowest_form_over_the_lowest_state_of_N_here_eV": {"r²SCAN": 0.93, "PBEsol": 0.8, "RPBE": 0.73}}, {"defect": "N as an interstitial", "searched": {"PET-MAD": {"starts": 18, "forms": 1, "paths": 9}, "r²SCAN": {"forms": 1, "paths": 1}}, "forms": [{"form": "A", "N": {"neighbours_A": {"W": [1.91, 1.91, 2.21, 2.21, 2.21, 2.21]}, "next_atom_beyond_those_A": 3.56, "Voronoi_volume_A3": 9.4, "Bader_charge_e": -1.66}, "over_the_lowest_form_eV": {"r²SCAN": 0.0}}], "lowest_form_over_the_lowest_state_of_N_here_eV": {"r²SCAN": 0.0, "PBEsol": 0.0, "RPBE": 0.0}, "main_hops": [{"hop": 1, "between_forms": ["A", "A"], "atoms_that_move_A": [["N", 1.59]], "N_at_the_top": {"neighbours_A": {"W": [1.95, 1.95, 1.95, 1.95]}, "next_atom_beyond_those_A": 2.89, "Voronoi_volume_A3": 10.0, "Bader_charge_e": -1.54}, "top_over_its_two_ends_eV": {"r²SCAN": [0.82, 0.82]}, "top_over_the_lowest_form_eV": {"r²SCAN": 0.82}}], "lowest_route_in_any_direction": {"hops_in_a_repeat": 2, "repeat_A": 3.17, "highest_hop": 1, "migration_barrier_eV": {"r²SCAN": 0.82, "PBEsol": 0.76, "RPBE": 0.68}}}], "at_the_boundary": [{"defect": "N on a site", "searched": {"PET-MAD": {"starts": 28, "forms": 13}, "r²SCAN": {"forms": 1}}, "forms": [{"form": "A", "N": {"height_A": 0.07, "neighbours_A": {"W": [2.04, 2.13, 2.14, 2.15, 2.19]}, "next_atom_beyond_those_A": 3.48, "Voronoi_volume_A3": 12.5, "from_the_nearest_W_site_A": 1.35, "Bader_charge_e": -1.55}, "over_the_lowest_form_eV": {"r²SCAN": 0.0}}], "lowest_form_over_the_lowest_state_of_N_here_eV": {"r²SCAN": 1.25, "PBEsol": 1.17, "RPBE": 1.18}}, {"defect": "N as an interstitial", "searched": {"PET-MAD": {"starts": 99, "forms": 48, "paths": 628}, "r²SCAN": {"forms": 15, "paths": 6, "further_tops_looked_at": 33}}, "forms": [{"form": "A", "N": {"height_A": 1.11, "neighbours_A": {"W": [2.04, 2.06, 2.09, 2.09, 2.13]}, "next_atom_beyond_those_A": 3.03, "Voronoi_volume_A3": 11.5, "Bader_charge_e": -1.55}, "over_the_lowest_form_eV": {"r²SCAN": 0.0}}, {"form": "B", "N": {"height_A": 0.97, "neighbours_A": {"W": [2.04, 2.06, 2.08, 2.1, 2.14]}, "next_atom_beyond_those_A": 3.04, "Voronoi_volume_A3": 11.5, "Bader_charge_e": -1.55}, "over_the_lowest_form_eV": {"r²SCAN": 0.01}}, {"form": "C", "N": {"height_A": 0.08, "neighbours_A": {"W": [2.19, 2.19, 2.21, 2.21, 2.23, 2.38, 2.41]}, "next_atom_beyond_those_A": 3.46, "Voronoi_volume_A3": 10.4, "Bader_charge_e": -1.59}, "over_the_lowest_form_eV": {"r²SCAN": 0.01}}, {"form": "D", "N": {"height_A": 1.1, "neighbours_A": {"W": [2.05, 2.06, 2.08, 2.09, 2.12]}, "next_atom_beyond_those_A": 3.01, "Voronoi_volume_A3": 11.4, "Bader_charge_e": -1.55}, "over_the_lowest_form_eV": {"r²SCAN": 0.06}}, {"form": "E", "N": {"height_A": 1.1, "neighbours_A": {"W": [2.04, 2.06, 2.07, 2.11, 2.13]}, "next_atom_beyond_those_A": 3.05, "Voronoi_volume_A3": 11.5, "Bader_charge_e": -1.54}, "over_the_lowest_form_eV": {"r²SCAN": 0.07}}, {"form": "F", "N": {"height_A": 1.24, "neighbours_A": {"W": [2.01, 2.05, 2.05, 2.18, 2.29]}, "next_atom_beyond_those_A": 2.97, "Voronoi_volume_A3": 11.2, "Bader_charge_e": -1.5}, "over_the_lowest_form_eV": {"r²SCAN": 0.87}}, {"form": "G", "N": {"height_A": 1.73, "neighbours_A": {"W": [1.95, 1.96, 2.08, 2.1, 2.1]}, "next_atom_beyond_those_A": 3.18, "Voronoi_volume_A3": 10.6, "Bader_charge_e": -1.61}, "over_the_lowest_form_eV": {"r²SCAN": 0.99}}], "lowest_form_over_the_lowest_state_of_N_here_eV": {"r²SCAN": 0.0, "PBEsol": 0.0, "RPBE": 0.0}, "main_hops": [{"hop": 1, "between_forms": ["B", "C"], "atoms_that_move_A": [["N", 1.86]], "N_at_the_top": {"height_A": 0.19, "neighbours_A": {"W": [2.0, 2.0, 2.15, 2.16, 2.45]}, "next_atom_beyond_those_A": 2.95, "Voronoi_volume_A3": 11.6, "Bader_charge_e": -1.48}, "top_over_its_two_ends_eV": {"r²SCAN": [0.68, 0.68]}, "top_over_the_lowest_form_eV": {"r²SCAN": 0.69}}, {"hop": 2, "between_forms": ["B", "B"], "atoms_that_move_A": [["N", 1.85]], "N_at_the_top": {"height_A": 1.0, "neighbours_A": {"W": [1.92, 1.95, 2.08]}, "next_atom_beyond_those_A": 2.6, "Voronoi_volume_A3": 12.2, "Bader_charge_e": -1.44}, "top_over_its_two_ends_eV": {"r²SCAN": [0.93, 0.93]}, "top_over_the_lowest_form_eV": {"r²SCAN": 0.94}}, {"hop": 3, "between_forms": ["F", "G"], "atoms_that_move_A": [["N", 1.02]], "N_at_the_top": {"height_A": 1.47, "neighbours_A": {"W": [1.95, 1.97, 2.08, 2.16]}, "next_atom_beyond_those_A": 2.54, "Voronoi_volume_A3": 10.9, "Bader_charge_e": -1.56}, "top_over_its_two_ends_eV": {"r²SCAN": [0.34, 0.21]}, "top_over_the_lowest_form_eV": {"r²SCAN": 1.2}}, {"hop": 4, "between_forms": ["C", "F"], "atoms_that_move_A": [["N", 2.29]], "N_at_the_top": {"height_A": 0.76, "neighbours_A": {"W": [1.89, 1.9, 2.15]}, "next_atom_beyond_those_A": 2.61, "Voronoi_volume_A3": 12.7, "Bader_charge_e": -1.37}, "top_over_its_two_ends_eV": {"r²SCAN": [1.33, 0.47]}, "top_over_the_lowest_form_eV": {"r²SCAN": 1.34}}, {"hop": 5, "between_forms": ["B", "G"], "atoms_that_move_A": [["N", 2.23]], "N_at_the_top": {"height_A": 1.54, "neighbours_A": {"W": [1.89, 1.9, 1.97, 2.06]}, "next_atom_beyond_those_A": 2.62, "Voronoi_volume_A3": 10.6, "Bader_charge_e": -1.55}, "top_over_its_two_ends_eV": {"r²SCAN": [2.98, 2.0]}, "top_over_the_lowest_form_eV": {"r²SCAN": 2.99}}], "lowest_route_along_[1-10]": {"hops_in_a_repeat": 3, "repeat_A": {"[1-10]": 4.48, "[22-1]": 0.0}, "highest_hop": 2, "migration_barrier_eV": {"r²SCAN": 0.94, "PBEsol": 1.01, "RPBE": 0.89}}, "lowest_route_along_[22-1]": {"hops_in_a_repeat": 4, "repeat_A": {"[1-10]": 2.24, "[22-1]": 4.75}, "highest_hop": 5, "migration_barrier_eV": {"r²SCAN": 2.99, "PBEsol": 2.99, "RPBE": 2.74}}}], "result": {"in the perfect crystal": {"carried_in_r²SCAN_by": "N as an interstitial", "activation_energy_eV": {"r²SCAN": 0.82, "PBEsol": 0.76, "RPBE": 0.68}}, "along [1-10]": {"carried_in_r²SCAN_by": "N as an interstitial", "activation_energy_eV": {"r²SCAN": 0.94, "PBEsol": 1.01, "RPBE": 0.89}}, "along [22-1]": {"carried_in_r²SCAN_by": "N as an interstitial", "activation_energy_eV": {"r²SCAN": 2.99, "PBEsol": 2.99, "RPBE": 2.74}}, "segregation_energy_eV_negative_if_bound": {"r²SCAN": -2.62, "PBEsol": -2.53, "RPBE": -2.43}, "easiest_top_over_the_lowest_state_in_the_perfect_crystal_eV": {"r²SCAN": -1.68, "PBEsol": -1.52, "RPBE": -1.54}, "easiest_direction_less_the_perfect_crystal_eV": {"r²SCAN": 0.12, "PBEsol": 0.25, "RPBE": 0.21}, "agreement": "The methods agree on the sign. In r²SCAN, PBEsol and RPBE the activation energy is higher along the boundary. They span 0.13 eV, or 52% of the largest.", "with_the_segregation_energy_counted": {"about": "That difference plus the segregation energy is the change in the activation energy of the flux of N, while it's dilute and in equilibrium with the perfect crystal. A strongly bound one soon fills its sites, and then gains less.", "easiest_direction_less_the_perfect_crystal_eV": {"r²SCAN": -2.5, "PBEsol": -2.28, "RPBE": -2.22}, "agreement": "The methods agree on the sign. In r²SCAN, PBEsol and RPBE that flux has a lower activation energy along the boundary. They span 0.28 eV, or 11% of the largest."}, "log10_rates": {"about": "The common logarithm of (kT/h) exp(−E/kT), per second, with that activation energy as E. The prefactor is assumed, and entropies and correlation are left out, so it may be off by a few powers of ten.", "at_100_C": {"easiest direction": {"r²SCAN": 0.2, "PBEsol": -0.8, "RPBE": 0.9, "spread": 1.7}, "perfect crystal": {"r²SCAN": 1.8, "PBEsol": 2.6, "RPBE": 3.7, "spread": 1.9}}, "at_400_C": {"easiest direction": {"r²SCAN": 6.1, "PBEsol": 5.6, "RPBE": 6.5, "spread": 0.9}, "perfect crystal": {"r²SCAN": 7.0, "PBEsol": 7.5, "RPBE": 8.1, "spread": 1.1}}}}, "structures": {"of": "N as an interstitial, at the boundary, relaxed in r²SCAN", "cell_A": [[8.9633, 0.0, 0.0], [0.0, 9.507, 0.0], [0.0, 0.0, 26.0919]], "boundary_at_z_A": 13.05, "symbols": "W W W W W W W W W W W W W W W W W W W W W W W W W W W W W W W W W W W W W W W W W W W W W W W W W W W W W W W W W W W W W W W W W W W W W W W W W W W W W W W W W W W W W W W W W W W W W W W W W W W W W W W W W W W W W W W W W W W W W W W W W W W W W W W W W W W W W W W W N", "lowest_form_A": [[-1.12, 2.42, 0.05], [1.12, 4.51, 0.35], [1.12, 1.89, 1.45], [1.12, 1.8, 24.79], [3.36, 2.42, 0.05], [5.6, 4.51, 0.35], [5.6, 1.89, 1.45], [5.6, 1.8, 24.79], [1.12, 7.17, 0.05], [3.36, 9.26, 0.35], [3.36, 6.64, 1.45], [3.36, 6.55, 24.79], [5.6, 7.17, 0.05], [7.84, 9.26, 0.35], [7.84, 6.64, 1.45], [7.84, 6.55, 24.79], [-1.12, 4.04, 2.12], [3.36, 1.34, 2.86], [1.12, 3.48, 3.6], [1.12, 0.81, 4.36], [-1.12, 2.94, 5.09], [3.36, 0.3, 5.84], [1.11, 2.41, 6.58], [-1.13, 4.52, 7.33], [3.35, 1.88, 8.08], [1.11, 4.0, 8.81], [1.11, 1.34, 9.57], [-1.13, 3.48, 10.32], [3.34, 0.76, 11.04], [1.1, 2.92, 11.74], [3.32, 2.35, 13.12], [1.06, 0.27, 12.84], [1.15, 2.91, 14.52], [3.32, 0.7, 15.22], [-1.1, 3.44, 15.9], [1.12, 1.29, 16.66], [1.14, 3.96, 17.44], [3.36, 1.82, 18.17], [-1.11, 4.46, 18.9], [1.13, 2.35, 19.66], [3.37, 0.23, 20.4], [-1.12, 2.87, 21.14], [1.12, 0.74, 21.87], [1.12, 3.4, 22.64], [3.36, 1.27, 23.4], [-1.12, 3.98, 24.08], [3.36, 4.04, 2.12], [7.84, 1.34, 2.86], [5.6, 3.48, 3.6], [5.6, 0.81, 4.36], [3.36, 2.94, 5.09], [7.84, 0.3, 5.84], [5.6, 2.41, 6.58], [3.36, 4.51, 7.33], [7.84, 1.88, 8.08], [5.59, 4.0, 8.8], [5.59, 1.34, 9.57], [3.35, 3.46, 10.31], [7.84, 0.78, 11.07], [5.56, 2.91, 11.7], [7.83, 2.41, 13.17], [5.6, 0.28, 12.72], [5.5, 2.65, 14.52], [7.85, 0.72, 15.2], [3.37, 3.43, 15.92], [5.61, 1.26, 16.71], [5.61, 3.93, 17.42], [7.86, 1.82, 18.17], [3.37, 4.46, 18.9], [5.61, 2.35, 19.66], [7.85, 0.24, 20.4], [3.37, 2.87, 21.14], [5.61, 0.74, 21.87], [5.6, 3.41, 22.64], [7.85, 1.27, 23.4], [3.36, 3.98, 24.08], [1.12, 8.79, 2.12], [5.6, 6.1, 2.86], [3.36, 8.23, 3.6], [3.36, 5.57, 4.36], [1.12, 7.69, 5.09], [5.6, 5.05, 5.84], [3.36, 7.16, 6.58], [1.11, 9.27, 7.33], [5.6, 6.64, 8.08], [3.35, 8.75, 8.81], [3.36, 6.1, 9.56], [1.12, 8.23, 10.32], [5.59, 5.54, 11.04], [3.36, 7.67, 11.74], [5.6, 7.12, 13.14], [3.34, 5.02, 12.79], [3.37, 7.64, 14.51], [5.68, 5.42, 15.15], [1.12, 8.18, 15.89], [3.38, 6.04, 16.65], [3.37, 8.7, 17.43], [5.61, 6.57, 18.15], [1.13, 9.21, 18.9], [3.37, 7.1, 19.65], [5.61, 4.99, 20.4], [1.12, 7.62, 21.14], [3.37, 5.5, 21.87], [3.36, 8.16, 22.64], [5.6, 6.02, 23.4], [1.12, 8.73, 24.08], [5.6, 8.79, 2.12], [10.08, 6.1, 2.86], [7.84, 8.23, 3.6], [7.84, 5.57, 4.36], [5.6, 7.69, 5.09], [10.08, 5.05, 5.84], [7.84, 7.16, 6.58], [5.6, 9.27, 7.33], [10.08, 6.64, 8.07], [7.84, 8.76, 8.81], [7.84, 6.1, 9.55], [5.59, 8.23, 10.32], [10.1, 5.53, 11.02], [7.84, 7.7, 11.72], [10.09, 7.1, 13.12], [7.85, 5.11, 12.64], [7.86, 7.64, 14.5], [10.1, 5.5, 15.22], [5.61, 8.18, 15.89], [7.86, 6.07, 16.69], [7.85, 8.71, 17.43], [10.1, 6.58, 18.17], [5.61, 9.2, 18.91], [7.85, 7.1, 19.66], [10.09, 4.99, 20.4], [5.61, 7.62, 21.14], [7.85, 5.5, 21.87], [7.85, 8.16, 22.64], [10.09, 6.02, 23.4], [5.6, 8.73, 24.08], [-2.05, 4.07, 14.15]], "top_of_the_easiest_route_A": [[-1.12, 2.42, 0.05], [1.12, 4.51, 0.35], [1.12, 1.89, 1.45], [1.12, 1.8, 24.79], [3.36, 2.42, 0.05], [5.6, 4.51, 0.35], [5.6, 1.89, 1.45], [5.6, 1.8, 24.79], [1.12, 7.17, 0.05], [3.36, 9.26, 0.35], [3.36, 6.64, 1.45], [3.36, 6.55, 24.79], [5.6, 7.17, 0.05], [7.84, 9.26, 0.35], [7.84, 6.64, 1.45], [7.84, 6.55, 24.79], [-1.12, 4.04, 2.11], [3.36, 1.34, 2.86], [1.12, 3.48, 3.6], [1.12, 0.81, 4.36], [-1.12, 2.94, 5.07], [3.36, 0.29, 5.83], [1.12, 2.4, 6.57], [-1.12, 4.51, 7.31], [3.36, 1.88, 8.06], [1.12, 4.0, 8.8], [1.12, 1.33, 9.56], [-1.12, 3.44, 10.22], [3.36, 0.78, 11.01], [1.15, 2.91, 11.72], [3.36, 2.35, 13.1], [1.1, 0.26, 13.44], [1.13, 2.87, 14.52], [3.36, 0.73, 15.19], [-1.12, 3.42, 15.94], [1.12, 1.3, 16.67], [1.12, 3.95, 17.44], [3.36, 1.83, 18.16], [-1.12, 4.46, 18.91], [1.12, 2.35, 19.66], [3.36, 0.24, 20.41], [-1.12, 2.87, 21.14], [1.12, 0.75, 21.88], [1.12, 3.41, 22.65], [3.36, 1.27, 23.41], [-1.12, 3.98, 24.08], [3.36, 4.04, 2.11], [7.84, 1.34, 2.85], [5.6, 3.48, 3.59], [5.6, 0.81, 4.35], [3.36, 2.94, 5.08], [7.84, 0.29, 5.82], [5.6, 2.4, 6.57], [3.36, 4.52, 7.33], [7.84, 1.85, 8.02], [5.6, 4.0, 8.8], [5.6, 1.33, 9.56], [3.36, 3.46, 10.33], [7.84, 0.74, 11.01], [5.57, 2.91, 11.72], [7.84, 2.34, 13.09], [5.62, 0.26, 13.44], [5.6, 2.87, 14.52], [7.84, 0.74, 15.19], [3.36, 3.43, 15.92], [5.6, 1.3, 16.67], [5.6, 3.95, 17.44], [7.84, 1.82, 18.17], [3.36, 4.46, 18.91], [5.6, 2.35, 19.66], [7.84, 0.24, 20.41], [3.36, 2.87, 21.14], [5.6, 0.75, 21.88], [5.6, 3.41, 22.65], [7.84, 1.27, 23.41], [3.36, 3.98, 24.08], [1.12, 8.79, 2.11], [5.6, 6.1, 2.86], [3.36, 8.23, 3.6], [3.36, 5.57, 4.36], [1.12, 7.69, 5.08], [5.6, 5.05, 5.83], [3.36, 7.16, 6.59], [1.13, 9.26, 7.33], [5.6, 6.64, 8.06], [3.36, 8.76, 8.82], [3.36, 6.09, 9.6], [1.12, 8.23, 10.34], [5.6, 5.53, 11.0], [3.36, 7.71, 11.74], [5.6, 7.11, 13.11], [3.36, 5.0, 13.42], [3.36, 7.64, 14.5], [5.59, 5.5, 15.21], [1.13, 8.18, 15.93], [3.36, 6.05, 16.68], [3.36, 8.71, 17.43], [5.6, 6.58, 18.17], [1.12, 9.22, 18.91], [3.36, 7.11, 19.66], [5.6, 4.99, 20.41], [1.12, 7.62, 21.14], [3.36, 5.5, 21.88], [3.36, 8.16, 22.65], [5.6, 6.02, 23.4], [1.12, 8.73, 24.08], [5.6, 8.79, 2.11], [10.08, 6.1, 2.86], [7.84, 8.23, 3.59], [7.84, 5.57, 4.35], [5.6, 7.69, 5.08], [10.09, 5.05, 5.83], [7.84, 7.16, 6.57], [5.59, 9.26, 7.33], [10.09, 6.64, 8.06], [7.84, 8.75, 8.8], [7.84, 6.12, 9.52], [5.6, 8.23, 10.34], [10.08, 5.53, 11.0], [7.84, 7.66, 11.73], [10.09, 7.11, 13.11], [7.84, 5.09, 13.71], [7.84, 7.68, 14.52], [10.1, 5.5, 15.21], [5.6, 8.18, 15.93], [7.84, 6.06, 16.71], [7.84, 8.71, 17.44], [10.09, 6.58, 18.17], [5.6, 9.22, 18.91], [7.84, 7.11, 19.67], [10.08, 4.99, 20.41], [5.6, 7.62, 21.14], [7.84, 5.5, 21.88], [7.84, 8.16, 22.65], [10.08, 6.02, 23.4], [5.6, 8.73, 24.08], [-1.12, 4.14, 12.04]]}, "run_times": ["search for forms and paths on the learned potential PET-MAD, 13 runs (128 to 137 atoms): 2 to 1,156 s each on 8 vCPUs (AMD EPYC, Intel Xeon).", "search for forms and paths on the learned potential PET-MAD (137 atoms): 5,868 s on 16 vCPUs (AMD EPYC).", "force constants on the learned potential PET-MAD, from which DFT's optimiser starts, 9 runs (136 to 137 atoms): 36 to 131 s each on 8 vCPUs (AMD EPYC, Intel Xeon).", "r²SCAN relaxations of forms, paths and saddles in the DFT code, 11 runs (136 to 137 atoms): 14 to 238 s each on one H100.", "r²SCAN single point, with a search for lower electronic states, in the DFT code, 16 runs (128 to 137 atoms): 38 to 58 s each on one H100.", "PBEsol stresses of the perfect crystal, for its lattice, in the DFT code (1 atoms): 4 s on 16 vCPUs (AMD EPYC).", "PBEsol single point, with a search for lower electronic states, in the DFT code, 8 runs (129 to 137 atoms): 16 to 44 s each on one H100.", "RPBE stresses of the perfect crystal, for its lattice, in the DFT code (1 atoms): 5 s on 16 vCPUs (AMD EPYC).", "RPBE single point, with a search for lower electronic states, in the DFT code, 8 runs (129 to 137 atoms): 18 to 35 s each on one H100.", "r²SCAN single point, with a search for lower electronic states, in the DFT code, 2 runs (128 to 136 atoms): 710 to 2,678 s each on 16 vCPUs (Intel Xeon).", "r²SCAN relaxations of forms, paths and saddles in the DFT code, 3 runs (128 to 129 atoms): 402 to 772 s each on 8 vCPUs (AMD EPYC 9755).", "PBEsol single point, with a search for lower electronic states, in the DFT code, 2 runs (128 atoms): 151 to 224 s each on 16 vCPUs (Intel Xeon, Intel Xeon 6975P-C).", "RPBE single point, with a search for lower electronic states, in the DFT code, 2 runs (128 atoms): 161 to 292 s each on 16 vCPUs (Intel Xeon, Intel Xeon 6975P-C)."]}